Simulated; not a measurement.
{"formula": "Zr6IrIn2", "space_group": "P-62m", "property": "plasma frequency and Fermi velocity", "method": {"name": "r²SCAN", "program": "The DFT code and BoltzTraP2 26.3.1", "known_error": "In our tests on 28 metals, its plasma frequencies missed the measured ones by 13% in the median and were mostly too high, most of all in the magnets Fe and FeSn, at 1.7 and 2.6 times the measured."}, "notes": ["BoltzTraP2 interpolated the bands from 100 irreducible k-points. The sums over the Fermi surface are at 300 K, without spin–orbit coupling. The plasma frequency is Drude's, unscreened. All electrons are taken to have one mean free path λ, which isn't calculated. Correlations that make electrons heavier are left out.", "These are the figures of the magnetic order that is given, and can change much with that order."], "caution": "The crystal's structure or ground state is in some doubt; see the notes after the results.", "values": {"plasma_frequency_eV": 3.36, "rms_fermi_velocity_1e5_m_per_s": 2.98, "resistivity_times_mean_free_path_1e-16_ohm_m2": 14.8, "lowest_plasma_frequency_eV": 2.07, "highest_plasma_frequency_eV": 5.02, "resistivity_times_mean_free_path_along_best_axis_1e-16_ohm_m2": 7.95, "resistivity_times_mean_free_path_along_worst_axis_1e-16_ohm_m2": 26.2, "spin_polarisation_of_current_percent": 17}, "structure": {"cell": {"a": 8.176, "c": 3.446}, "sites": [["Zr", "3f", 0.3927, 0, 0], ["Zr", "3g", 0.7486, 0, 0.5], ["Ir", "1a", 0, 0, 0], ["In", "2d", "1/3", "2/3", 0.5]], "relaxed_in": "r²SCAN", "starting_structure": "a guess, made by putting other elements into a known structure and scaling its cell"}, "ground_state": {"method": "r²SCAN", "program": "dft", "energy_above_hull_meV_per_atom": 15, "magnetic_order": "ferromagnetic", "kind_of_order_is_decided_in_this_method": false}, "notes_on_the_results": {"notes": ["The plasma frequency is 2.07 eV in the ab plane and 5.02 along c, with a root mean square of 3.36.", "The resistivity times λ is 26.2 × 10⁻¹⁶ Ω m² in the ab plane and 7.95 along c, with a harmonic mean of 14.8.", "The mean plasma frequency is 2.57 eV for the majority spin and 2.16 eV for the minority spin, which add in squares. In these sums the two spins have 0.44 and 0.64 states per eV and atom, with root-mean-square velocities of 3.57 and 2.49 × 10⁵ m/s. With one relaxation time, the current's spin polarisation is 17%, in favour of the majority spin.", "The remaining notes are on the crystal's structure and ground state.", "The magnetic order is undecided, since the lowest states are too close to rank with confidence. DFT often gives a metal weak moments that the real one lacks, so this one's may not be real."]}, "run_times": {"this_property": ["r²SCAN single point with band energies, 3 runs (9 atoms, 504 k-points, spin-polarised): from 27 s (bands at 56 k-points) to 58 s (bands at 320 k-points) on 16 vCPUs (AMD EPYC), summing to 1.9 min.", "BoltzTraP2, band interpolation and Boltzmann transport, 2 runs (9 atoms, 19 bands): 5 s (100 irreducible k-points) and 6 s (56 irreducible k-points) on 4 vCPUs (Intel Xeon).", "Together these used 31 vCPU-minutes."]}}